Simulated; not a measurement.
{"series": "Adsorption of the compounds MCp2 on Si(100)-(2×1), with one F on each dimer atom", "what_changes": "the central atom M", "about": "These values are gathered from the members' own records, and the series may have further members that aren't given here. A pair of members is compared in the methods that have both. The methods disagree on it if two put it in opposite orders, each by more than any stated margin, and it's otherwise too close to tell if one is within that margin. Signs are counted likewise. A percentage is null where the mean size is within the margin. Agreement between methods doesn't show that they're right.", "quantities": [{"quantity": "adsorption energy, in eV", "methods_and_checks": ["Plane-wave PAW DFT, with one adsorbate in a periodic slab's cell. A learned potential proposed the poses, r²SCAN+rVV10 relaxed the best, and the other functionals took its lowest structure, which they relaxed again on metals and left as it was elsewhere, so another form may be lower in them. Each value is for the lowest structure found in which the adsorbate stays whole, counted from the clean slab and the free adsorbate, and is negative for binding. A member that reacted in every start, or in effect in its lowest structure, is missing. Reactions weren't searched for and no barrier was calculated, so a member with no remark on a lower product may be only metastable too. Members can also differ in their cell, as each one's coverage shows, and unlike surfaces in their slab's thickness and in how fully they're ended."], "members": [{"member": "MgCp2", "note": "0.8 per nm²; no bond to the surface; its class is unchecked against measurements", "r²SCAN+rVV10": -0.41, "rev-vdW-DF2": -0.32, "RPBE-D3": -0.29, "HSE06-D3": -0.39, "ωB97M-V": -0.43}, {"member": "CoCp2", "note": "0.8 per nm²; no bond to the surface; its class is unchecked against measurements; its own record has a doubt", "r²SCAN+rVV10": -1.12, "rev-vdW-DF2": -1.19, "RPBE-D3": -1.09, "HSE06-D3": -0.75}, {"member": "RuCp2", "note": "0.8 per nm²; no bond to the surface; its class is unchecked against measurements; its own record has a doubt", "r²SCAN+rVV10": -0.44, "rev-vdW-DF2": -0.35, "RPBE-D3": -0.32, "HSE06-D3": -0.38}], "agreement": {"margin": 0.05, "all methods": {"on_each_member's_sign": {"agree": 3, "disagree": 0}, "on_each_pair's_order": {"agree": 2, "disagree": 0, "too_close_to_tell": 1}}, "rev-vdW-DF2 against r²SCAN+rVV10": {"on_each_member's_sign": {"agree": 3, "disagree": 0}, "on_each_pair's_order": {"agree": 2, "disagree": 0, "too_close_to_tell": 1}, "mean_difference": 0.0367, "mean_absolute_difference_as_percent_of_the_mean_size": 12.7, "mean_absolute_difference_in_changes_between_members_as_percent_of_their_mean_size": 22.5}, "RPBE-D3 against r²SCAN+rVV10": {"on_each_member's_sign": {"agree": 3, "disagree": 0}, "on_each_pair's_order": {"agree": 2, "disagree": 0, "too_close_to_tell": 1}, "mean_difference": 0.09, "mean_absolute_difference_as_percent_of_the_mean_size": 13.7, "mean_absolute_difference_in_changes_between_members_as_percent_of_their_mean_size": 12.7}, "HSE06-D3 against r²SCAN+rVV10": {"on_each_member's_sign": {"agree": 3, "disagree": 0}, "on_each_pair's_order": {"agree": 2, "disagree": 0, "too_close_to_tell": 1}, "mean_difference": 0.15, "mean_absolute_difference_as_percent_of_the_mean_size": 22.8, "mean_absolute_difference_in_changes_between_members_as_percent_of_their_mean_size": 49.3}}}]}